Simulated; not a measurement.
{"series": "Adsorption of SiHCl3 on β-Ga₂O₃(010)", "what_changes": "how the surface is ended", "about": "These values are gathered from the members' own records, and the series may have further members that aren't given here. A pair of members is compared in the methods that have both. The methods disagree on it if two put it in opposite orders, each by more than any stated margin, and it's otherwise too close to tell if one is within that margin. Signs are counted likewise. A percentage is null where the mean size is within the margin. Agreement between methods doesn't show that they're right.", "quantities": [{"quantity": "adsorption energy, in eV", "methods_and_checks": ["Plane-wave PAW DFT, with one adsorbate in a periodic slab's cell. A learned potential proposed the poses, r²SCAN+rVV10 relaxed the best, and the other functionals took its lowest structure, which they relaxed again on metals and left as it was elsewhere, so another form may be lower in them. Each value is for the lowest structure found in which the adsorbate stays whole, counted from the clean slab and the free adsorbate, and is negative for binding. A member that reacted in every start, or in effect in its lowest structure, is missing. Reactions weren't searched for and no barrier was calculated, so a member with no remark on a lower product may be only metastable too. Members can also differ in their cell, as each one's coverage shows, and unlike surfaces in their slab's thickness and in how fully they're ended."], "members": [{"member": "bare β-Ga₂O₃(010)", "note": "0.7 per nm²; Si bonded to the surface's O at 1.79 Å; counted from a metastable form of the clean slab; the search also met a lower product of a reaction, at -3.36 eV in r²SCAN+rVV10; its class is unchecked against measurements", "r²SCAN+rVV10": -2.04, "rev-vdW-DF2": -1.61, "RPBE-D3": -1.34, "HSE06-D3": -2.2, "ωB97M-V": -2.03}, {"member": "fluorinated β-Ga₂O₃(010), with 2.9 terminal F and 8.7 bridging F per nm²", "note": "0.7 per nm²; Si bonded to the surface's F at 1.77 Å; counted from a metastable form of the clean slab; the search also met a lower product of a reaction, at -1.67 eV in r²SCAN+rVV10; its class is unchecked against measurements", "r²SCAN+rVV10": -0.9, "rev-vdW-DF2": -0.63, "RPBE-D3": -0.29, "HSE06-D3": -0.83, "ωB97M-V": -0.83}, {"member": "hydroxylated β-Ga₂O₃(010), with 5.8 terminal OH and 5.8 bridging OH per nm²", "note": "0.7 per nm²; Si bonded to the surface's O at 1.74 Å, hydrogen-bonded, with 2 O–H bonds of the slab opened; counted from a metastable form of the clean slab; the search also met a lower product of a reaction, at -1.58 eV in r²SCAN+rVV10; its class is unchecked against measurements", "r²SCAN+rVV10": -1.48, "rev-vdW-DF2": -1.16, "RPBE-D3": -0.89, "HSE06-D3": -1.59, "ωB97M-V": -1.39}], "agreement": {"margin": 0.05, "all methods": {"on_each_member's_sign": {"agree": 3, "disagree": 0}, "on_each_pair's_order": {"agree": 3, "disagree": 0}}, "rev-vdW-DF2 against r²SCAN+rVV10": {"on_each_member's_sign": {"agree": 3, "disagree": 0}, "on_each_pair's_order": {"agree": 3, "disagree": 0}, "mean_difference": 0.34, "mean_absolute_difference_as_percent_of_the_mean_size": 23.1, "mean_absolute_difference_in_changes_between_members_as_percent_of_their_mean_size": 14.0}, "RPBE-D3 against r²SCAN+rVV10": {"on_each_member's_sign": {"agree": 3, "disagree": 0}, "on_each_pair's_order": {"agree": 3, "disagree": 0}, "mean_difference": 0.633, "mean_absolute_difference_as_percent_of_the_mean_size": 43.0, "mean_absolute_difference_in_changes_between_members_as_percent_of_their_mean_size": 9.6}, "HSE06-D3 against r²SCAN+rVV10": {"on_each_member's_sign": {"agree": 3, "disagree": 0}, "on_each_pair's_order": {"agree": 3, "disagree": 0}, "mean_difference": -0.0667, "mean_absolute_difference_as_percent_of_the_mean_size": 7.7, "mean_absolute_difference_in_changes_between_members_as_percent_of_their_mean_size": 20.2}, "ωB97M-V against r²SCAN+rVV10": {"on_each_member's_sign": {"agree": 3, "disagree": 0}, "on_each_pair's_order": {"agree": 3, "disagree": 0}, "mean_difference": 0.0567, "mean_absolute_difference_as_percent_of_the_mean_size": 3.8, "mean_absolute_difference_in_changes_between_members_as_percent_of_their_mean_size": 7.0}}}]}